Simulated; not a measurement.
{"reaction": "WO2Cl2 + HCHO → W(HCOO)(OH)Cl2", "what": "[3+2] addition in the gas: the H–HCO bond of HCHO splits between two oxo ligands, which reduces the W.", "abbreviations": {"HCOO": "formate"}, "about": "One reaction of two uncharged molecules in the gas. The first is a precursor for atomic layer or chemical vapour deposition, a fragment of one or the product of its earlier exchanges, and the other a co-reactant, etchant, by-product or radical that it may meet. Such reactions run where doses overlap, and are only analogues of those on a surface. The reaction was listed by rule, so the same pair may react faster in another way, and its molecules may never have been made. Each is taken as a monomer, though some, such as BH3 and many of Al's, dimerise. Formulas show which atoms are joined, and no multiple bonds.", "method": {"program": "PySCF 2.15.1, in Gaussian basis sets with density fitting. Elements beyond Kr have scalar-relativistic core potentials, and lighter ones no relativity.", "search": "The learned potential OrbMol-v2 searched each molecule's shapes, conformers and spins. It sought the path from random guesses with the bonds half made, and by drawing the free molecules together, and followed each saddle down on both sides. Isomers of one complex are taken to interconvert freely.", "structures": "The lowest few forms of each molecule and the lowest path's saddles were relaxed in ωB97X-D3(BJ), in def2-TZVP with def2-SVP on C and H. So were that path's intermediates, and the reactants' complex and the deepest one where the potential binds them by over 34 kJ/mol, in one whole spin. That functional also gave the harmonic vibrations (by finite differences), the dipoles, the Mayer bond orders and the Hirshfeld charges, whose free atoms are spherical, spin-restricted Hartree–Fock ones.", "energies": "Single points on those structures in def2-TZVPD, with no counterpoise correction. ωB97M-V is the main method, and each molecule has the spin that is lowest in it. Open shells are unrestricted, and so is a singlet saddle, pair's complex or molecule with a partly filled d shell, where ωB97X-D3(BJ) finds that lower. Those states were tested for stability only in that functional, from which the others start. The d⁰ molecules of Cr, Ru and Os were tested too, unless a doubt says otherwise, but are taken as open shells only where all four functionals prefer that by 8 kJ/mol or more, since exact exchange favours it. Other singlet molecules are restricted and untested. r²SCAN has no exact exchange, and usually puts barriers too low. Spin–orbit coupling is left out, but for the levels of free O, OH and halogen atoms, which are from separate first-order PBE0 runs in our DFT code.", "CCSD(T)": "On restricted Hartree–Fock orbitals with a frozen core, in def2-TZVPP, plus MP2's change on going to def2-QZVPP. It isn't extrapolated to a complete basis. Transition metals' outer s and p shells, and the d shells of Ga to Br and In to I, are correlated in these valence bases with no counterpoise correction, which overbinds their saddles and complexes (by up to 26 kJ/mol, or 39%, in a few tests in MP2).", "thermal_terms": "Ideal gases at 1 bar, of rigid rotors with unscaled harmonic vibrations, each in one conformer. The entropy of modes under about 100 cm⁻¹ is damped by Grimme's formula. All the methods share these terms.", "rates": "Transition-state theory from the free reactants over each saddle, with Eckart's tunnelling. That is in series with their meeting, as hard spheres 5 Å across, and with the products' parting, by detailed balance with such a meeting (or for a single product, with its falling apart at kT/h). They're forward rates, in the limit of high pressure, with any complex in a steady state. An error of 10 kJ/mol changes one eightfold at 300 °C. The shared entropies' error can be tenfold too, and isn't in the spread."}, "known_errors": ["Against measurements on small molecules, ωB97M-V missed three of our five marks. Its reaction enthalpies are off by 7 kJ/mol on average (8%) in 27 cases with no transition metal, which passed, and by 20 (24%) in 14 with one, which missed. Its 16 rates of abstraction are off threefold on average, which passed. Its 12 other rates are off twentyfold, and their changes between like cases by 106%, which missed. The worst are its only two of transition metals: Ti(NMe2)4 with NH3 is ten million times too slow, for no known reason, and Fe(CO)4 with H2, which changes spin, 20,000 times too fast. Its 20 activation energies are off by 7 kJ/mol (42%), which missed. In that order CCSD(T), which lacks that Ti case, is off by 6%, 16%, elevenfold, eightfold and 21%. Four more cases have no calculated rate. Nearly all the rates are of silanes and germanes, and none is of Mo, W, Ru, Rh or Ir, nor of an exchange between centres, a silylation, an addition to an oxo or a transfer of O.", "In 47 random cases with a rate, most of them small, a separate search from other random starts gave one over ten times higher in 1 (2%), by 300,000 times, and over ten times lower in 2.", "DFT refines only the potential's lowest saddle for a stage, unless that fails. "], "molecules": {"WO2Cl2": {"spin": "singlet", "charges_e": ["W +0.78"], "dipole_D": 1.84, "symmetry_number": 2}, "HCHO": {"spin": "singlet", "reacting_bonds": ["H–C 1.12 Å, order 0.94"], "dipole_D": 2.44, "symmetry_number": 2}, "W(HCOO)(OH)Cl2": {"spin": "triplet", "other_spins_over_it_kJ_mol": {"singlet, as one determinant that mixes spins (⟨S²⟩ is 1.00 in ωB97M-V), so the pure spin's gap can be twice this": {"ωB97M-V": 32.4, "PW6B95-D3(BJ)": 30.3, "PBE0-D3(BJ)": 33.2, "r²SCAN-D4": 36.4}}, "reacting_bonds": ["H–O 0.97 Å, order 0.94", "C–O 1.25 Å, order 1.52"], "charges_e": ["W +0.58", "C +0.21"], "dipole_D": 4.45, "symmetry_number": 1}}, "the_parted_bond_in_the_product": "H–C 3.54 Å, order 0.00", "reaction_enthalpy_at_298_K_kJ_mol": {"ωB97M-V": 18.3, "PW6B95-D3(BJ)": 37.3, "PBE0-D3(BJ)": 26.7, "r²SCAN-D4": 55.2, "CCSD(T)": 77.2, "range": "58.9 kJ/mol, 137% of their mean size", "signs": "agree"}, "of_which_zero_point_kJ_mol": 10.8, "reaction_entropy_at_298_K_J_mol_K": -139.9, "ωB97M-V_reaction_free_energy_at_1_bar_kJ_mol": {"100 °C": 71.0, "200 °C": 85.6, "300 °C": 99.9, "400 °C": 114.2}, "paths": [{"whole_spin": "singlet", "tries": 192, "path": "The lowest found. A lower one may exist.", "stages": [{"saddle_between": "the reactants' complex and an intermediate that of the reacting bonds has only the old H–C and the new C–O, by descents in DFT", "imaginary_mode_cm-1": "326i", "enthalpy_over_the_free_reactants_at_298_K_kJ_mol": {"ωB97M-V": 39.2, "PW6B95-D3(BJ)": 38.4, "PBE0-D3(BJ)": 33.8, "r²SCAN-D4": 24.1, "CCSD(T)": 42.0, "range": "17.9 kJ/mol, 50% of their mean size", "signs": "agree"}, "of_which_zero_point_kJ_mol": 8.6, "entropy_at_298_K_J_mol_K": -166.7, "parting": ["H–C 1.10 Å, order 0.92"], "forming": ["H–O 3.00 Å, order 0.00", "C–O 1.95 Å, order 0.32"], "other_bonds_between_the_two": ["W–C 2.56 Å, order 0.12", "W–O 2.16 Å, order 0.49"], "charge_on_the_first_reactants_atoms_e": -0.11, "structure_Å": "W 0.00 0.00 0.00; Cl 2.16 0.66 0.07; Cl -0.60 1.57 1.56; O 0.19 -1.74 0.15; O -0.42 0.37 -1.59; C -1.76 -1.86 0.14; H -1.83 -2.19 -0.91; H -1.80 -2.64 0.91; O -2.01 -0.65 0.45"}, {"saddle_between": "an intermediate that of the reacting bonds has only the old H–C and the new C–O and the product, by descents in DFT", "imaginary_mode_cm-1": "1735i", "enthalpy_over_the_free_reactants_at_298_K_kJ_mol": {"ωB97M-V": 208.6, "PW6B95-D3(BJ)": 193.6, "PBE0-D3(BJ)": 184.5, "r²SCAN-D4": 176.8, "CCSD(T)": 206.6, "range": "31.8 kJ/mol, 16% of their mean size", "signs": "agree"}, "of_which_zero_point_kJ_mol": 3.1, "entropy_at_298_K_J_mol_K": -187.6, "parting": ["H–C 1.55 Å, order 0.44"], "forming": ["H–O 1.24 Å, order 0.49", "C–O 1.34 Å, order 1.04"], "other_bonds_between_the_two": ["W–C 2.39 Å, order 0.24", "W–O 1.98 Å, order 0.92"], "charge_on_the_first_reactants_atoms_e": -0.02, "structure_Å": "W 0.00 0.00 0.00; Cl -0.06 2.09 0.83; Cl -2.11 -0.79 0.06; O 1.61 0.47 -1.04; O 1.16 -1.05 0.83; C 1.66 -0.77 -1.53; H 1.92 -1.34 -0.11; H 2.32 -1.02 -2.38; O 0.40 -1.23 -1.50"}], "lowest_complexes_found": [{"what": "an intermediate that of the reacting bonds has only the old H–C and the new C–O", "enthalpy_over_the_free_reactants_at_298_K_kJ_mol": {"ωB97M-V": -30.9, "PW6B95-D3(BJ)": -32.9, "PBE0-D3(BJ)": -44.4, "r²SCAN-D4": -44.3, "range": "13.5 kJ/mol, 35% of their mean size", "signs": "agree"}, "entropy_at_298_K_J_mol_K": -173.2, "parting": ["H–C 1.10 Å, order 0.92"], "forming": ["H–O 3.66 Å, order 0.00", "C–O 1.42 Å, order 0.90"], "other_bonds_between_the_two": ["W–O 1.93 Å, order 1.03"], "charge_on_the_first_reactants_atoms_e": 0.05}, {"what": "the reactants' complex", "enthalpy_over_the_free_reactants_at_298_K_kJ_mol": {"ωB97M-V": -42.1, "PW6B95-D3(BJ)": -38.1, "PBE0-D3(BJ)": -37.2, "r²SCAN-D4": -40.2, "range": "4.9 kJ/mol, 12% of their mean size", "signs": "agree"}, "entropy_at_298_K_J_mol_K": -148.3, "parting": ["H–C 1.11 Å, order 0.93"], "forming": ["H–O 2.40 Å, order 0.00", "C–O 4.97 Å, order 0.00"], "other_bonds_between_the_two": ["W–O 2.51 Å, order 0.18"], "charge_on_the_first_reactants_atoms_e": -0.17}]}, {"whole_spin": "triplet", "tries": 240, "path": "None was found, which doesn't show that the reaction is slow."}], "rates": {"whole_spin": "singlet", "caution": "Some of these results are doubtful; see the notes after them.", "°C": [100, 200, 300, 400], "log10_rate_constant_cm3_per_molecule_and_s": {"ωB97M-V": [-44.0, -38.4, -34.5, -31.7], "PW6B95-D3(BJ)": [-42.0, -36.8, -33.1, -30.5], "PBE0-D3(BJ)": [-40.7, -35.8, -32.3, -29.8], "r²SCAN-D4": [-39.7, -34.9, -31.6, -29.2], "CCSD(T)": [-43.8, -38.2, -34.3, -31.5], "range": [4.3, 3.5, 2.9, 2.5]}, "ωB97M-V_log10_chance_per_collision": [-34.6, -29.1, -25.2, -22.4], "ωB97M-V_limited_at_300_°C_by": "a saddle", "ωB97M-V_tunnelling_factor_at_the_highest_saddle": [26.0, 4.6, 2.6, 1.9], "notes_on_the_results": {"caution": ["The triplet path has no rate, and may lie lower, so the real rate may be far higher than the one given."]}}, "doubts": ["A single product has to lose its energy in collisions, so at a reactor's low pressure the rate can be far lower, or the product may fall apart in another way.", "An open 5d shell has strong spin–orbit coupling, which is left out, and can move these energies by tens of kJ/mol.", "Some of these results are doubtful; see the notes after them."], "notes_on_the_results": {"doubts": ["The rate is the singlet path's, which the products in their lowest spins can reach only by a change of spin. That crossing wasn't calculated, and can make it far slower, unless they can first form in that spin at little cost.", "The triplet path has no rate, and may lie lower, so the real rate may be far higher than the one given."]}, "run_times": ["search over shapes, conformers and spins, with the learned potential OrbMol-v2, 3 runs (4 to 9 atoms): 11 to 60 s each on 4 vCPUs (AMD EPYC, Intel Xeon).", "ωB97X-D3(BJ) relaxations and vibrations, and single points in four functionals, in PySCF (5 atoms): 180 s on 8 vCPUs (AMD EPYC).", "ωB97X-D3(BJ) relaxations and vibrations, and single points in four functionals, in PySCF (4 atoms): 22 s on 4 vCPUs (AMD EPYC).", "ωB97X-D3(BJ) relaxations and vibrations, and single points in four functionals, in PySCF (9 atoms): 1,919 s on 16 vCPUs (AMD EPYC).", "search for a reaction's path, with the learned potential OrbMol-v2, 4 runs (9 atoms): 126 to 301 s each on 16 vCPUs (AMD EPYC, Intel Xeon).", "ωB97X-D3(BJ) saddle search and vibrations, and single points in four functionals, in PySCF, 2 runs (9 atoms): 1,398 to 1,507 s each on 8 vCPUs (AMD EPYC).", "ωB97X-D3(BJ) relaxation of a complex, its vibrations, and single points in four functionals, in PySCF, 2 runs (9 atoms): 623 to 779 s each on 8 vCPUs (AMD EPYC).", "CCSD(T) in a triple-zeta basis, and MP2 in that and a quadruple-zeta one, in PySCF, 2 runs (9 atoms): 940 to 1,362 s each on 16 vCPUs (AMD EPYC).", "CCSD(T) in a triple-zeta basis, and MP2 in that and a quadruple-zeta one, in PySCF (5 atoms): 248 s on 8 vCPUs (AMD EPYC).", "CCSD(T) in a triple-zeta basis, and MP2 in that and a quadruple-zeta one, in PySCF (4 atoms): 10 s on 4 vCPUs (AMD EPYC).", "CCSD(T) in a triple-zeta basis, and MP2 in that and a quadruple-zeta one, in PySCF (9 atoms): 5,713 s on 32 vCPUs (AMD EPYC)."]}